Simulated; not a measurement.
{"formula": "Y4GeO8", "space_group": "Pnma", "property": "Bader charges", "method": {"name": "r²SCAN, with Bader's analysis of the density", "program": "our DFT code", "known_error": "In our tests on over 100 crystals, our DFT code's and VASP's mean charges of an element differed by 0.01 e in the median, and by about 0.3 e at most, in perchlorates, where our DFT code's match a calculation with all the electrons."}, "notes": ["Sites are numbered by element in the order of the structure's list, and are given only where an element's atoms differ by 0.05 e or more.", "A Bader charge is not an oxidation state: in a salt it's usually smaller, and in an alloy it also counts how the atoms share the space.", "Our own script averages the atoms' charges, and gives any maximum of the density on a bond between two like atoms of a non-metal or metalloid to those atoms.", "The remaining notes are on the crystal's structure and ground state.", "The gap in r²SCAN is typically 20 to 30% too narrow, by our tests."], "values": {"mean_charges_e": {"Y": 2.23, "Ge": 2.39, "O": -1.42}, "charges_of_unlike_sites_e": {"O1": -1.44, "O2": -1.43, "O3": -1.39, "O4": -1.41, "O5": -1.44, "O6": -1.38}, "mean_basin_volumes_Å3": {"Y": 12.6, "Ge": 8.3, "O": 14.6}}, "structure": {"cell": {"a": 18.201, "b": 7.098, "c": 5.438}, "sites": [["Y", "4c", 0.0202, 0.25, 0.0251], ["Y", "4c", 0.2157, 0.25, 0.0289], ["Y", "8d", 0.0975, 0.0067, 0.531], ["Ge", "4c", 0.3205, 0.25, 0.491], ["O", "4c", 0.1215, 0.25, 0.2767], ["O", "4c", 0.1214, 0.25, 0.7764], ["O", "4c", 0.3356, 0.25, 0.8132], ["O", "4c", 0.4016, 0.25, 0.3114], ["O", "8d", 0.0095, 0.5258, 0.2575], ["O", "8d", 0.2261, 0.5557, 0.8645]], "relaxed_in": "r²SCAN", "starting_structure": "a guess, made by putting other elements into another crystal's structure, and relaxing or resizing it with learned potentials"}, "ground_state": {"method": "r²SCAN", "program": "our DFT code", "energy_above_hull_meV_per_atom": 0, "magnetic_order": "none"}, "run_times": {"this_property": ["Our DFT code, r²SCAN single point with Bader charges (52 atoms, 60 k-points): 31 s on 16 vCPUs (AMD EPYC)."]}}